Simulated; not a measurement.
{"formula": "BaPt2AlSn", "space_group": "P2_1/m", "property": "Bader charges", "method": {"name": "r²SCAN, with Bader's analysis of the density", "program": "our DFT code", "known_error": "In our tests on over 100 crystals, our DFT code's and VASP's mean charges of an element differed by 0.01 e in the median, and by about 0.3 e at most, in perchlorates, where our DFT code's match a calculation with all the electrons."}, "notes": ["Sites are numbered by element in the order of the structure's list, and are given only where an element's atoms differ by 0.05 e or more.", "A Bader charge is not an oxidation state: in a salt it's usually smaller, and in an alloy it also counts how the atoms share the space.", "Our own script averages the atoms' charges, and gives any maximum of the density on a bond between two like atoms of a non-metal or metalloid to those atoms.", "Electrons between the atoms, as in an electride, count as an atom's unless the density has a maximum there.", "The values leave out spin–orbit coupling."], "structure": {"cell": {"a": 4.704, "b": 4.573, "c": 10.649, "beta": 91.74}, "sites": [["Ba", "2e", 0.2328, 0.25, 0.2528], ["Pt", "2e", 0.2631, 0.25, 0.6085], ["Pt", "2e", 0.8052, 0.25, 0.0014], ["Al", "2e", 0.7553, 0.25, 0.5005], ["Sn", "2e", 0.2954, 0.25, 0.8764]], "relaxed_in": "r²SCAN", "starting_structure": "a guess, made by putting other elements into a known structure and scaling its cell"}, "values": {"mean_charges_e": {"Ba": 1.29, "Pt": -1.73, "Al": 1.66, "Sn": 0.51}, "charges_of_unlike_sites_e": {"Pt1": -2.45, "Pt2": -1.01}, "mean_basin_volumes_Å3": {"Ba": 25.0, "Pt": 29.5, "Al": 9.4, "Sn": 21.2}}, "ground_state": {"method": "r²SCAN", "program": "our DFT code", "energy_above_hull_meV_per_atom": 137, "magnetic_order": "none"}, "run_times": {"this_property": ["Our DFT code, r²SCAN single point with Bader charges (10 atoms, 384 k-points): 18 s on 16 vCPUs (AMD EPYC)."]}}